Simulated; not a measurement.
{"title": "A molecule parts over two of the surface's atoms (the etchant: HBr; the proton's relay: none; the surface: bare GaN(10-10); the earlier steps: 2 × HBr on one Ga; the atoms to which its halves are drawn: Ga and N)", "sort": "a molecule parts over two of the surface's atoms", "series": [{"series": "A molecule parts over two of the surface's atoms (the etchant: HBr; the proton's relay: none; the earlier steps: 2 × HBr on one cation; the atoms to which its halves are drawn: a cation and N)", "what_changes": "the surface and its site", "here": "bare GaN(10-10); Ga and N"}, {"series": "A molecule parts over two of the surface's atoms (the etchant: HBr; the proton's relay: none; the surface: bare GaN(10-10); the atoms to which its halves are drawn: Ga and N; the earlier steps' gas: HBr)", "what_changes": "the number of earlier steps on that atom", "here": "2"}, {"series": "A molecule parts over two of the surface's atoms (the etchant: HX; the proton's relay: none; the surface: bare GaN(10-10); the earlier steps: 2 × HX on one Ga; the atoms to which its halves are drawn: Ga and N)", "what_changes": "the halogen X", "here": "Br"}], "method": "The structures were to be converged with r²SCAN+rVV10 on a slab, in VASP 6.6.1, after any search for them with a learned potential.", "no_result": "The step wasn't searched, since the product of the earlier step *GaBr + *N + HBr(g) → *GaBr–Br + *N–H rearranged as it relaxed. ", "run_times": ["search for the lowest product with the learned potential PET-MAD and D3(BJ), 3 runs (98 to 100 atoms): 213 to 345 s each on 16 vCPUs (AMD EPYC).", "r²SCAN+rVV10 relaxation in VASP, with the learned potential PET-MAD choosing the steps, 3 runs (96 to 98 atoms): 570 to 1,180 s each on 16 vCPUs (AMD EPYC).", "r²SCAN+rVV10 single point in VASP, after a rough start in RPBE, 8 runs (96 to 100 atoms): 285 to 860 s each on 32 vCPUs (AMD EPYC, Intel Xeon).", "r²SCAN+rVV10 relaxation of a molecule in VASP, with the learned potential PET-MAD choosing the steps (2 atoms): 61 s on 8 vCPUs (AMD EPYC).", "r²SCAN+rVV10 single point of a molecule in VASP, after a rough start in RPBE (2 atoms): 95 s on 8 vCPUs (AMD EPYC).", "r²SCAN+rVV10 relaxation in VASP, with the learned potential PET-MAD choosing the steps, 5 runs (98 to 100 atoms): 375 to 1,535 s each on 32 vCPUs (AMD EPYC, Intel Xeon)."]}